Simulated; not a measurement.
{"formula": "NbPd6Cu", "space_group": "P4/mmm", "property": "orbital make-up of the electronic states", "method": {"name": "r²SCAN, with Löwdin's projections of the states", "program": "our DFT code", "known_error": "In our tests on 61 crystals, our DFT code and VASP agreed within 0.05 eV on a centre and 1 point on a share nine times in ten, but another choice of orbitals often changes a share by 10 to 60% of itself, and typically moves a centre by 0.1 eV, or by 0.3 for an early metal's d and 0.7 for a metal's p."}, "notes": ["Our DFT code projects the states on free atoms' orbitals, made orthogonal by Löwdin's method, and our own script averages over energy, so counts and shares are approximate.", "A shell's centre is the mean energy of the middle 80% of its filled states, over all its element's atoms, and its marks are the means around their 10% and 90% points. Its count includes its share of the bonds, so a formally empty shell has one too.", "Energies are from the Fermi level, and states are counted down to −12 eV, or −17 for Nb 4d. A shell may have gaps between its marks, so its centre is a mean and needn't be a level. Weight in a distant band can pull a mark far out, and the centre too.", "Densities of states are of both spins, and are converged to about 5%, except beside narrow peaks and in dips. Those at the Fermi level are averaged over about 0.1 eV, so beside a steep edge they take in its tail.", "The rest of the states lies in shells that aren't named, such as most elements' outer s, or in no orbital, as between the atoms. Most metals' empty p shells aren't projected on, so their neighbours' counts and shares take in part of that weight."], "values": {"filled_shells": {"Nb 4d": {"electrons_per_atom": 3.9, "centre_eV": -3.22, "lower_mark_eV": -5.2, "upper_mark_eV": -0.6}, "Pd 4d": {"electrons_per_atom": 9.3, "centre_eV": -2.93, "lower_mark_eV": -4.9, "upper_mark_eV": -0.9}, "Cu 3d": {"electrons_per_atom": 9.8, "centre_eV": -1.94, "lower_mark_eV": -3.5, "upper_mark_eV": -0.9}}, "states_at_the_fermi_level_per_eV_per_atom": 0.68, "mean_states_per_eV_per_atom_in_ranges_from_the_fermi_level": {"−1.5 to 0 eV": 1.38, "−0.3 to 0 eV": 0.91, "0 to 0.3 eV": 0.41, "0 to 1.5 eV": 0.53}, "shares_at_the_fermi_level_percent": {"Pd 4d": 59, "Nb 4d": 16, "Cu 3d": 8, "the rest": 16}, "states_at_the_fermi_level_per_eV_per_atom_of_its_element": {"Nb 4d": 0.89, "Pd 4d": 0.54, "Cu 3d": 0.43}}, "structure": {"cell": {"a": 5.539, "c": 3.845}, "sites": [["Nb", "1a", 0, 0, 0], ["Pd", "2f", 0, 0.5, 0], ["Pd", "4k", 0.2492, 0.2492, 0.5], ["Cu", "1c", 0.5, 0.5, 0]], "relaxed_in": "r²SCAN", "starting_structure": "a guess, made by putting other elements into another crystal's structure, and relaxing or resizing it with learned potentials"}, "ground_state": {"method": "r²SCAN", "program": "our DFT code", "energy_above_hull_meV_per_atom": 0, "magnetic_order": "none"}, "notes_on_the_results": {"notes": ["Within 1.5 eV of the Fermi level the density of states, per eV and atom and averaged over about 0.1 eV, is highest (2.09) at −1.25 eV. Within 1.5 eV of the Fermi level it is lowest (0.20) at +0.60 eV."]}, "run_times": {"this_property": ["Our DFT code, r²SCAN single point with density of states (8 atoms, 441 k-points, 2,448-point k-mesh for the density of states): 22 s on 16 vCPUs (Intel Xeon)."]}}